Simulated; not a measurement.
{"material": "I-4 ZnAl₂Se₄(100) on Fm-3m Cs₂TeBr₆(100)", "family": "junctions of semiconductors and insulators", "design": {"substrate": "Cs2TeBr6", "film": "ZnAl2Se4", "fit": 1}, "method": "One abrupt interface between two stoichiometric slabs in vacuum, at 0 K, with the film strained to the substrate. Indices are on the axes of each space group's standard setting. Each crystal was relaxed beforehand in r²SCAN+rVV10 in VASP. The learned potential PET-MAD ranked its faces and endings, and with D3 chose the arrangement, and but for magnetic metals and some other magnets set the film's thinning and inner displacements and each slab's far face, which DFT holds as they are. r²SCAN+rVV10 in our DFT code (PAW, 480 eV, dipole correction) relaxed up to 6 Å on each side of the interface, and the same atoms of each slab alone, for up to three pairs of endings. The values are those of the pair with the highest work of separation less the cost of its two cuts, which is the potential's less what the bare slabs gain in DFT. Band edges are those of the unstrained bulk crystals in HSE06, plus any spin–orbit shift from r²SCAN in VASP, lined up by the atoms' potentials in each slab's middle, and followed to the interface along any field there.", "check_against_measurements": {"summary": "The valence offsets were compared with published measurements on 103 pairs, whatever face was measured, and the conduction offsets on 40, many of them derived from measured gaps. They were 0.91 and 0.93 eV off (root mean square). Half of the valence offsets were within 0.38 eV, but 19 missed by over 1 eV, and the worst by 3.9 eV. Sorted afterwards, those with a face that is said to be made neutral by a partly filled plane, or with a warning of a field, did no better than predicting no change, and those with a gap of over 6 eV were about 1.2 eV off. The work and the dipole are unchecked. About a fifth of the library was added after this comparison: most of its magnets, ordered alloys and semimetals, every crystal of over 24 atoms, and those with Pr, Nd or a noble gas.", "properties": {"valence offset": {"bar": "missed, with a mean error in a change of 0.92 eV, against a bar of 0.35 and 1.76 for predicting no change", "least_change_taken_as_resolved": "0.95 eV"}, "conduction offset": {"bar": "missed, with a mean error in a change of 0.70 eV, against a bar of 0.35 and 1.42 for predicting no change", "least_change_taken_as_resolved": "0.95 eV"}}}, "known_limit": "Our DFT code often warns that a k-mesh, which is shifted off Γ, lacks the crystal's symmetry. For 107 bulk crystals with that warning, the HSE06 gaps were within 0.1 eV of VASP's. Its effect on the slabs is untested.", "warnings": ["Nothing tests how far the two crystals would react in time, or whether this interface could be grown. Other faces, endings or oxygen contents can give very different values."], "caution": "Some of these results are doubtful; see the notes after them.", "substrate": {"formula": "Cs2TeBr6", "space_group": "Fm-3m", "lattice_lengths_A": [10.878, 10.878, 10.878], "face": "(100)", "cells_in_the_ending": 1, "outer_planes_before_relaxing": "CsBr, TeBr₄ at 2.7 Å (the cut goes through a plane of Cs₂Br₂, and leaves it partly filled, with CsBr)", "on_the_relaxed_bare_face": "each element's outermost atom lies at a depth of 0.0 Å for Br, 0.4 Å for Cs and 2.7 Å for Te", "hse06_gap_eV": 2.44, "r2scan_rvv10_gap_without_spin_orbit_coupling_eV": 2.11, "spin_orbit_coupling_included": true, "bare_ionisation_energy_eV": 5.44, "bare_electron_affinity_eV": 3.0}, "film": {"formula": "ZnAl2Se4", "space_group": "I-4", "lattice_lengths_A": [5.543, 5.543, 10.852], "face": "(100)", "cells_in_the_ending": 1, "outer_planes_before_relaxing": "Se₂, ZnAl₂ at 1.5 Å, Se₄ at 2.8 Å (the cut goes through a plane of Se₄, and leaves it partly filled, with Se₂)", "on_the_relaxed_bare_face": "each element's outermost atom lies at a depth of 0.0 Å for Se, 1.4 Å for Al and 1.8 Å for Zn", "note": "The lattice lengths are the unstrained crystal's, and the bare levels the strained film's.", "hse06_gap_eV": 3.23, "r2scan_rvv10_gap_without_spin_orbit_coupling_eV": 2.89, "spin_orbit_coupling_included": true, "bare_ionisation_energy_eV": 7.27, "bare_electron_affinity_eV": 4.04}, "fit": "2 cells of ZnAl₂Se₄(100) on 2 of Cs₂TeBr₆(100), with [010] along [001], in 118.3 Å² and 170 atoms; the film is strained by +0.2% and −1.9% in the plane and +0.9% along its normal", "values": {"valence_offset_eV": -1.74, "conduction_offset_eV": -0.95, "work_of_separation_J_per_m2": 0.1, "shortest_distance_across_A": 3.62, "interface_dipole_eV": 0.09, "alignment": "staggered (type II), with the lower conduction edge in ZnAl₂Se₄ and the higher valence edge in Cs₂TeBr₆"}, "standard_errors": {}, "definitions": {"valence_offset_eV": "The film's valence edge less the substrate's.", "conduction_offset_eV": "The film's conduction edge less the substrate's.", "work_of_separation_J_per_m2": "The energy to part the interface into two relaxed slabs, with the film still strained.", "shortest_distance_across_A": "The shortest distance between an atom of the substrate and one of the film.", "interface_dipole_eV": "How far joining raises the film's levels against the substrate's, from where a common vacuum level puts them."}, "search": ["the learned potential PET-MAD, with D3's dispersion, relaxed 32 placings, and has a work of separation of 0.13 J/m² for this one", "Cs₂TeBr₆ ends, before relaxing and in one cell of its face, in CsBr, TeBr₄ at 2.7 Å (the cut goes through a plane of Cs₂Br₂, and leaves it partly filled, with CsBr)", "ZnAl₂Se₄ ends, before relaxing and in one cell of its face, in Se₂, ZnAl₂ at 1.5 Å, Se₄ at 2.8 Å (the cut goes through a plane of Se₄, and leaves it partly filled, with Se₂)"], "other_endings": [], "bonding": "shortest distance across 3.62 Å (Se–Br, the film's atom first); contacts within 1.17 times their covalent radii and 0.7 Å of both atoms' shortest: Se–Cs 3.4 per nm² at 3.83–4.03 Å", "structure": {"cell_A": [[7.692, 7.692, 0.0], [-7.692, 7.692, 0.0], [0.0, 0.0, 57.6]], "symbols": "Cs Br Te Br Br Br Br Br Cs Cs Br Te Br Br Br Br Br Cs Cs Br Te Br Br Br Br Br Cs Cs Br Te Br Br Br Br Br Cs Cs Br Te Br Br Br Br Br Cs Cs Br Te Br Br Br Br Br Cs Cs Br Te Br Br Br Br Br Cs Cs Br Te Br Br Br Br Br Cs Se Se Zn Al Al Se Se Se Se Zn Al Al Se Se Se Se Zn Al Al Se Se Se Se Zn Al Al Se Se Se Se Zn Al Al Se Se Se Se Zn Al Al Se Se Se Se Zn Al Al Se Se Se Se Zn Al Al Se Se Se Se Zn Al Al Se Se Se Se Zn Al Al Se Se Se Se Zn Al Al Se Se Se Se Zn Al Al Se Se Se Se Zn Al Al Se Se Se Se Zn Al Al Se Se", "substrate_atoms": 72, "positions_from_the_learned_potential_A": [[-3.85, 7.69, 7.1], [3.85, 3.85, 6.66], [-3.84, 11.54, 9.41], [1.93, 5.76, 9.47], [-1.93, 9.61, 9.46], [-5.76, 9.62, 9.47], [-1.92, 13.46, 9.46], [-3.84, 11.54, 12.11], [0.01, 3.84, 12.16], [-3.84, 7.69, 12.21], [0.0, 15.38, 12.2], [0.0, 0.0, 14.92], [-1.92, 9.61, 14.92], [1.92, 5.77, 14.92], [-1.92, 13.46, 14.92], [1.92, 1.92, 14.92], [-7.69, 7.69, 17.63], [-3.85, 7.69, 17.64], [0.0, 3.85, 17.64], [3.85, 3.85, 17.64], [3.85, 3.85, 20.36], [1.93, 5.77, 20.36], [-1.93, 9.62, 20.36], [-5.77, 9.62, 20.36], [-1.93, 13.46, 20.36], [-3.84, 11.53, 23.06], [0.0, 3.84, 23.1], [-3.84, 7.68, 23.18], [7.69, 7.69, 23.07], [-0.01, 0.01, 25.82], [-1.93, 9.58, 25.88], [1.94, 5.77, 25.78], [5.77, 5.78, 25.78], [1.92, 1.93, 25.75], [0.09, 7.62, 28.61], [0.11, 3.85, 28.23], [3.85, 7.69, 7.1], [-3.85, 3.85, 6.66], [-3.84, 3.85, 9.41], [-5.76, 5.76, 9.47], [5.76, 9.61, 9.46], [1.93, 9.62, 9.47], [-1.92, 5.76, 9.46], [-3.84, 3.85, 12.11], [0.01, 11.53, 12.16], [3.85, 7.69, 12.21], [0.0, 7.69, 12.2], [-0.0, 7.69, 14.92], [-1.92, 1.92, 14.92], [1.92, 13.46, 14.92], [-1.92, 5.77, 14.92], [1.92, 9.61, 14.92], [0.0, 7.69, 17.63], [3.85, 7.69, 17.64], [0.0, 11.54, 17.64], [3.85, 11.54, 17.64], [3.85, 11.54, 20.36], [1.93, 13.46, 20.36], [5.77, 9.62, 20.36], [1.93, 9.62, 20.36], [-1.93, 5.77, 20.36], [-3.85, 3.85, 23.06], [0.0, 11.54, 23.12], [3.85, 7.7, 23.16], [-0.02, 7.71, 23.16], [0.02, 7.69, 25.9], [-1.91, 1.95, 25.78], [1.89, 13.46, 25.81], [-1.89, 5.76, 25.85], [1.9, 9.63, 25.84], [-0.02, 0.05, 28.48], [-0.12, 11.56, 28.3], [7.52, 7.7, 50.94], [0.05, 11.51, 50.83], [0.02, 1.37, 49.1], [-3.93, 6.34, 49.0], [-0.07, 13.53, 49.59], [1.98, 9.58, 48.03], [5.61, 9.62, 47.97], [1.77, 13.55, 47.91], [-1.84, 13.41, 47.87], [1.9, 11.55, 46.53], [5.72, 7.69, 46.55], [-1.96, 3.84, 46.54], [-7.66, 7.68, 45.21], [-0.14, 11.54, 45.15], [3.81, 7.8, 45.12], [3.84, 11.48, 45.07], [-0.04, 1.93, 43.74], [-0.03, 9.62, 43.73], [-0.04, 13.47, 43.75], [1.97, 9.59, 42.42], [5.62, 9.61, 42.36], [-5.81, 5.88, 42.33], [-1.93, 13.4, 42.27], [1.88, 11.55, 40.94], [5.74, 7.7, 40.94], [-1.96, 3.86, 40.95], [-7.64, 7.67, 39.62], [-0.14, 11.54, 39.56], [3.81, 7.8, 39.53], [3.84, 11.48, 39.48], [-0.04, 1.93, 38.15], [-3.88, 5.77, 38.14], [-0.04, 13.47, 38.15], [1.98, 9.57, 36.83], [5.62, 9.64, 36.77], [-5.8, 5.88, 36.72], [-1.94, 13.4, 36.68], [1.9, 11.51, 35.38], [5.73, 7.72, 35.36], [-1.94, 3.85, 35.35], [0.02, 15.27, 34.04], [-0.1, 11.65, 33.98], [3.81, 7.81, 33.91], [3.86, 11.44, 33.84], [0.51, 1.87, 32.83], [-4.44, 5.82, 32.9], [-0.1, 13.51, 32.34], [1.91, 13.43, 31.07], [5.72, 5.92, 30.98], [3.68, 3.86, 50.94], [-3.8, 7.67, 50.83], [3.87, 5.22, 49.1], [-0.08, 10.19, 49.0], [-3.92, 9.69, 49.59], [-1.86, 5.73, 48.03], [1.76, 5.77, 47.97], [-2.08, 9.71, 47.91], [-5.69, 9.57, 47.87], [-1.94, 7.71, 46.53], [1.87, 3.85, 46.55], [1.88, 7.68, 46.54], [-3.82, 11.52, 45.21], [-3.99, 7.69, 45.15], [-0.04, 3.96, 45.12], [-0.0, 7.63, 45.07], [3.8, 5.78, 43.74], [-3.88, 5.77, 43.73], [-3.89, 9.63, 43.75], [-1.88, 5.75, 42.42], [1.78, 5.77, 42.36], [-1.96, 9.73, 42.33], [-5.77, 9.56, 42.27], [-1.97, 7.7, 40.94], [1.89, 3.85, 40.94], [1.88, 7.7, 40.95], [-3.8, 11.52, 39.62], [-3.99, 7.69, 39.56], [-0.04, 3.96, 39.53], [-0.0, 7.63, 39.48], [3.8, 5.78, 38.15], [-0.03, 9.62, 38.14], [-3.89, 9.63, 38.15], [-1.87, 5.72, 36.83], [1.76, 5.79, 36.78], [-1.95, 9.72, 36.72], [-5.78, 9.56, 36.68], [-1.95, 7.66, 35.38], [1.89, 3.88, 35.36], [1.9, 7.7, 35.35], [-3.82, 11.42, 34.06], [-3.96, 7.8, 33.99], [-0.03, 3.98, 33.9], [0.01, 7.59, 33.85], [4.35, 5.7, 32.82], [-0.6, 9.66, 32.91], [-3.93, 9.67, 32.35], [-1.94, 9.51, 31.08], [1.89, 2.05, 30.99]], "relaxed_positions_A": [[-3.85, 7.69, 7.1], [3.85, 3.85, 6.66], [-3.84, 11.54, 9.41], [1.93, 5.76, 9.47], [-1.93, 9.61, 9.46], [-5.76, 9.62, 9.47], [-1.92, 13.46, 9.46], [-3.84, 11.54, 12.11], [0.01, 3.84, 12.16], [-3.84, 7.69, 12.21], [0.0, 15.38, 12.2], [0.0, 0.0, 14.92], [-1.92, 9.61, 14.92], [1.92, 5.77, 14.92], [-1.92, 13.46, 14.92], [1.92, 1.92, 14.92], [-7.69, 7.69, 17.63], [-3.85, 7.69, 17.64], [0.0, 3.85, 17.64], [3.85, 3.85, 17.64], [3.85, 3.85, 20.36], [1.93, 5.77, 20.36], [-1.93, 9.62, 20.36], [-5.77, 9.62, 20.36], [-1.93, 13.46, 20.36], [-3.84, 11.53, 23.07], [0.0, 3.85, 23.05], [-3.84, 7.68, 23.12], [7.7, 7.68, 23.08], [-0.01, 0.0, 25.79], [-1.93, 9.58, 25.85], [1.95, 5.78, 25.75], [5.76, 5.78, 25.75], [1.94, 1.91, 25.74], [0.12, 7.63, 28.65], [0.1, 3.84, 28.11], [3.85, 7.69, 7.1], [-3.85, 3.85, 6.66], [-3.84, 3.85, 9.41], [-5.76, 5.76, 9.47], [5.76, 9.61, 9.46], [1.93, 9.62, 9.47], [-1.92, 5.76, 9.46], [-3.84, 3.85, 12.11], [0.01, 11.53, 12.16], [3.85, 7.69, 12.21], [0.0, 7.69, 12.2], [0.0, 7.69, 14.92], [-1.92, 1.92, 14.92], [1.92, 13.46, 14.92], [-1.92, 5.77, 14.92], [1.92, 9.61, 14.92], [0.0, 7.69, 17.63], [3.85, 7.69, 17.64], [0.0, 11.54, 17.64], [3.85, 11.54, 17.64], [3.85, 11.54, 20.36], [1.93, 13.46, 20.36], [5.77, 9.62, 20.36], [1.93, 9.62, 20.36], [-1.93, 5.77, 20.36], [-3.85, 3.85, 23.07], [-0.0, 11.54, 23.07], [3.85, 7.7, 23.09], [-0.01, 7.71, 23.18], [0.02, 7.69, 25.87], [-1.91, 1.94, 25.74], [1.91, 13.45, 25.79], [-1.9, 5.76, 25.82], [1.92, 9.63, 25.82], [-0.04, 0.04, 28.51], [-0.09, 11.56, 28.17], [7.52, 7.7, 50.95], [0.04, 11.52, 50.84], [0.02, 1.37, 49.11], [-3.93, 6.34, 49.0], [-0.08, 13.53, 49.6], [1.98, 9.58, 48.04], [5.61, 9.62, 47.98], [1.77, 13.55, 47.92], [-1.85, 13.41, 47.88], [1.9, 11.55, 46.53], [5.72, 7.69, 46.55], [-1.97, 3.84, 46.54], [-7.67, 7.68, 45.21], [-0.15, 11.54, 45.16], [3.8, 7.8, 45.13], [3.84, 11.48, 45.08], [-0.05, 1.94, 43.75], [-0.03, 9.62, 43.74], [-0.04, 13.47, 43.75], [1.97, 9.6, 42.42], [5.62, 9.61, 42.36], [-5.81, 5.88, 42.33], [-1.93, 13.4, 42.28], [1.88, 11.55, 40.95], [5.74, 7.7, 40.94], [-1.97, 3.86, 40.95], [-7.65, 7.67, 39.63], [-0.15, 11.54, 39.57], [3.8, 7.8, 39.54], [3.84, 11.48, 39.48], [-0.05, 1.94, 38.15], [-3.88, 5.77, 38.15], [-0.04, 13.47, 38.16], [1.98, 9.57, 36.84], [5.61, 9.63, 36.78], [-5.8, 5.88, 36.73], [-1.94, 13.4, 36.69], [1.89, 11.51, 35.38], [5.73, 7.72, 35.36], [-1.95, 3.85, 35.35], [0.02, 15.26, 34.05], [-0.1, 11.65, 33.97], [3.81, 7.81, 33.91], [3.86, 11.45, 33.85], [0.51, 1.84, 32.81], [-4.45, 5.84, 32.9], [-0.12, 13.51, 32.31], [1.9, 13.46, 31.07], [5.7, 5.92, 30.97], [3.67, 3.86, 50.95], [-3.8, 7.67, 50.84], [3.86, 5.22, 49.11], [-0.09, 10.19, 49.0], [-3.92, 9.69, 49.6], [-1.87, 5.73, 48.04], [1.76, 5.78, 47.98], [-2.08, 9.71, 47.92], [-5.69, 9.57, 47.88], [-1.94, 7.71, 46.53], [1.87, 3.85, 46.55], [1.88, 7.68, 46.54], [-3.82, 11.52, 45.21], [-3.99, 7.69, 45.16], [-0.04, 3.96, 45.13], [-0.01, 7.63, 45.08], [3.8, 5.78, 43.75], [-3.88, 5.77, 43.74], [-3.89, 9.63, 43.75], [-1.88, 5.75, 42.42], [1.78, 5.77, 42.36], [-1.96, 9.73, 42.33], [-5.78, 9.56, 42.28], [-1.97, 7.7, 40.95], [1.89, 3.85, 40.94], [1.88, 7.7, 40.95], [-3.8, 11.52, 39.63], [-3.99, 7.69, 39.57], [-0.04, 3.96, 39.54], [-0.01, 7.63, 39.48], [3.8, 5.78, 38.15], [-0.03, 9.62, 38.15], [-3.89, 9.63, 38.16], [-1.87, 5.72, 36.84], [1.76, 5.79, 36.79], [-1.95, 9.72, 36.73], [-5.79, 9.56, 36.69], [-1.95, 7.66, 35.38], [1.88, 3.87, 35.37], [1.9, 7.7, 35.35], [-3.81, 11.41, 34.08], [-3.96, 7.81, 34.01], [-0.04, 3.97, 33.92], [0.01, 7.6, 33.85], [4.35, 5.67, 32.81], [-0.6, 9.67, 32.89], [-3.94, 9.67, 32.35], [-1.95, 9.5, 31.08], [1.89, 2.06, 30.99]], "largest_force_eV_per_A": 0.035}, "notes_on_the_results": {"warnings": ["Cs₂TeBr₆'s bare levels, and so the dipole, are those of its partly filled plane, and may be far from a real surface's. So may the line-up, where the crystals hardly bond.", "ZnAl₂Se₄'s bare levels, and so the dipole, are those of its partly filled plane, and may be far from a real surface's. So may the line-up, where the crystals hardly bond."]}, "run_times": ["structure search with the learned potential PET-MAD and D3 (170 atoms): 361 s on 16 vCPUs (AMD EPYC).", "r²SCAN+rVV10 potentials and edges of a bulk crystal in our DFT code, 2 runs (7 to 9 atoms): 5 to 7 s each on 16 vCPUs (AMD EPYC).", "HSE06 band edges of a bulk crystal in our DFT code, 2 runs (7 to 9 atoms): 12 to 14 s each on 16 vCPUs (AMD EPYC).", "r²SCAN+rVV10 relaxation of a slab in our DFT code, 3 runs (72 to 170 atoms): 75 to 512 s each on 16 vCPUs (AMD EPYC, Intel Xeon).", "r²SCAN+rVV10 single point of a slab in our DFT code, 3 runs (72 to 170 atoms): 29 to 266 s each on 16 vCPUs (AMD EPYC, Intel Xeon)."]}